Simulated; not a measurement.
{"formula": "Cu4Ti7S16", "space_group": "R3m", "property": "dielectric response", "method": {"name": "r²SCAN perturbation theory, at 0 K", "program": "dft", "known_error": "In our tests against measurements, in r²SCAN, electronic permittivities were typically 5% off (81 crystals)."}, "notes": ["HSE06, or a U, can also open a gap in a crystal that is really a metal, and an insulator's response then doesn't apply to it.", "The remaining notes are on the crystal's structure and ground state.", "r²SCAN puts Cu's and Ag's filled d levels too high, so such a compound's gap is typically 0.6 to 1.1 eV too narrow, and can close."], "caution": "Some of these results are doubtful; see the notes after them.", "structure": {"cell": {"a": 7.036, "c": 34.608}, "sites": [["Cu", "3a", 0, 0, 0], ["Cu", "3a", 0, 0, 0.1221], ["Cu", "3a", 0, 0, 0.3108], ["Cu", "3a", 0, 0, 0.6218], ["Ti", "3a", 0, 0, 0.8157], ["Ti", "9b", 0.1627, 0.8373, 0.3939], ["Ti", "9b", 0.1677, 0.8323, 0.8944], ["S", "3a", 0, 0, 0.1875], ["S", "3a", 0, 0, 0.4337], ["S", "3a", 0, 0, 0.6879], ["S", "3a", 0, 0, 0.9342], ["S", "9b", 0.1574, 0.8426, 0.7689], ["S", "9b", 0.16, 0.84, 0.2667], ["S", "9b", 0.1726, 0.8274, 0.5203], ["S", "9b", 0.1727, 0.8273, 0.0215]], "relaxed_in": "r²SCAN", "starting_structure": "a guess, made by putting other elements into another crystal's structure, and relaxing or resizing it with learned potentials"}, "values": {"static_permittivity": null, "electronic_permittivity": null, "ionic_permittivity": null, "refractive_index": null, "principal_refractive_indices": null, "birefringence": null, "reflectance_below_the_gap": null, "electronic_polarisability_Å3_per_formula_unit": null, "static_permittivity_tensor": null, "electronic_permittivity_tensor": null, "born_charges_e": null, "infrared_active_frequencies_cm-1": null, "permittivity_that_each_adds": null, "other_optical_frequencies_cm-1": null, "highest_polar_longitudinal_frequency_cm-1": null}, "ground_state": {"method": "r²SCAN", "program": "dft", "energy_above_hull_meV_per_atom": 0, "magnetic_order": "none"}, "notes_on_the_results": {"notes": ["No permittivity is given. In r²SCAN the crystal has no gap, so it screens a steady field completely.", "The crystal has no gap in r²SCAN, and a separate run found one of 0.40 eV in HSE06."]}}